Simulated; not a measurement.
{"formula": "BiIn2Se4", "space_group": "P4/nnc", "property": "band gap", "method": {"name": "HSE06, without phonons or spin–orbit coupling, but for the values that name the coupling", "program": "dft", "known_error": "In our tests on 56 compounds of Tl, Pb or Bi, HSE06 without spin–orbit coupling missed the measured gap by 0.5 eV on average, and was usually too wide."}, "notes": ["HSE06's band edges were sought on its k-mesh, at points where the ground state's bands lie at or near their edges, and where its own levels pointed to a narrower gap. So a place that symmetry doesn't fix is usually taken from those bands, and is only rough.", "The change that spin–orbit coupling makes to the gap is from HSE06 made self-consistent with it.", "HSE06's band edges weren't searched for again with the coupling, so its gap with that may really be narrower.", "In our tests on 16 gaps under 4 eV, HSE06 with the coupling was 0.2 eV narrower than measured on average, and it can be 1 eV narrower in an ionic crystal.", "Coordinates of k are in the reciprocal axes of the conventional cell."], "caution": "The crystal's structure or ground state is in some doubt; see the notes after the results.", "structure": {"origin_choice": 2, "cell": {"a": 7.837, "c": 13.611}, "sites": [["Bi", "4e", 0.25, 0.25, 0.1322], ["In", "4c", 0.25, 0.75, 0.75], ["In", "4d", 0.25, 0.75, 0], ["Se", "16k", 0.064, 0.5789, 0.1257]], "relaxed_in": "r²SCAN+rVV10", "starting_structure": "a guess, made by putting other elements into another crystal's structure, and relaxing or resizing it with learned potentials"}, "values": {"band_gap_eV": 2.29, "gap_type": "indirect", "valence_top_at": "A", "conduction_bottom_at": "near k = (0.18, 0.18, 0)", "least_direct_gap_eV": 2.46, "least_direct_gap_at": "A", "band_gap_with_spin_orbit_eV": 1.79, "least_direct_gap_with_spin_orbit_eV": 2.02}, "ground_state": {"method": "r²SCAN+rVV10", "program": "dft", "energy_above_hull_meV_per_atom": 0, "band_gap_eV": 1.95, "band_gap_with_spin_orbit_eV": 1.49, "magnetic_order": "none"}, "notes_on_the_results": {"notes": ["The remaining notes are on the crystal's structure and ground state.", "The ground state's band edges weren't searched for again with spin–orbit coupling, so its gap with that may be too wide."]}, "run_times": {"this_property": ["HSE06 single point with band energies, 2 runs (28 atoms, bands at 2 k-points): 55 s (8 k-points) and 59 s (18 k-points) on 32 vCPUs (AMD EPYC).", "HSE06+SOC single point with band energies (28 atoms, 8 k-points, bands at 2 k-points): 8.9 min on 32 vCPUs (Intel Xeon).", "Together these used 5.8 vCPU-hours."]}}